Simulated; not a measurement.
{"film": "amorphous In–Sn–Zn oxide (In:Sn:Zn = 1:1:1)", "defect": "one H in an oxygen vacancy", "series": "Single H atoms in oxygen vacancies in amorphous In–Sn–Zn oxide (In:Sn:Zn = 1:1:1), from site to site", "method": "Plane-wave PAW DFT in our DFT code, at the one k-point (¼, ¼, ¼) and at the film's own fixed lattice. r²SCAN found the structures, with the middle of a smooth cutoff at 330 eV in the searches and then at 540 eV. HSE06, DD-PBE0 and HISS are single points at those structures, at 510 eV. DD-PBE0 has 1/ε∞ = 0.256 of exact exchange, by the film's calculated ε∞, and HISS is a double range-separated hybrid. An even number of electrons was relaxed without spin, and then tested for a lower magnetic state in r²SCAN, but in the hybrids only at saddles with a narrow gap. \"HSE06, relaxed\" is no single point, but has each structure converged again in HSE06. At each charge DFT relaxed starting structures about the site, and for a full shell that stayed there a learned potential proposed more. The lowest form at the site was taken, which needn't be the lowest in the cell. Where hops were searched, it then settled, step by step, into any lower minimum that it reaches with its electrons kept, either over less than 0.2 eV or, if that minimum is no hop away, by a way no higher than its lowest hop. Values are for the settled form unless they say otherwise. Only forms with the H on metal were searched, and a hydroxyl beside trapped electrons may lie lower, as one did by 1.1 eV in r²SCAN in a cell of amorphous SnO₂. Further electrons count as the defect's if a metal within 4.2 Å of the H has a good share of them, so their trap may be a new bond beside it. Some starts at −1 moved metals, an O or the H by 1 to 3 Å to make room for one, and how fast such a form arises is unknown. The learned potential followed up only the first round of those starts, and only where that gave a new or lower form. A hop moves an O or H by over 1.5 Å to another site, or changes what an H is bonded to. It keeps any trapped electrons at every minimum and saddle on its way, and in r²SCAN has a barrier back of at least 0.15 eV. Its barrier is r²SCAN's highest saddle over the start, with no zero-point energy or correction for images. Where it has several, those within 0.1 eV of that one were tested too, and some lower ones, as where its prefactor is large. Its rate adds the waiting time over any of them that lengthens the wait by a quarter or more in some method. An untested one may still be the slowest. A rate is along that one way, and counts no time in any minimum but the start. A hop's end may fall further. A single hop may be undone, so these aren't the activation energies of diffusion. Climbing-image nudged elastic bands (NEBs) ran towards the likeliest neighbouring minima. A saddle was sought at each hump, and any that converged was relaxed down both sides, until saddles, or NEBs with no hump, joined the two ends, or a few rounds had run. The lowest hops found are given, with each sort of end in turn. Rates are from harmonic transition-state theory with quantum modes and no thermal expansion, times Skodje and Truhlar's tunnelling factor for a parabolic barrier. A prefactor is one saddle's rate divided by exp(−barrier/kT), so it includes the zero-point energy, which the barrier leaves out. Every method's rate has r²SCAN's prefactor, in which any other mode within 15 cm⁻¹ of zero counts as 15. The modes are the whole cell's, at the lower cutoff. Structures and charges are r²SCAN's. A metal counts as bonded to O and to H within 2.65 and 2.45 Å for In, 2.6 and 2.35 Å for Sn and 2.5 and 2.25 Å for Zn. A bond to O is broken or made if it passes that by 0.15 Å on both sides. Coordinates are in Å from the O, the vacant site, the H or the middle of two H.", "film's_making": "The film is modelled by 6 cubic and periodic cells of 150 atoms, with no surface and no hydrogen of their own. They're fully oxidised (In at +3, Sn at +4, Zn at +2), so no cation dopes them, and they have no carriers. A learned potential cooled each from a melt, at 30 K/ps from 1,900 to 700 K, at no pressure. Its cations began mixed at random, and cells so small can't show whether they would separate. 1 more of this film's cells was dropped for beginning to crystallise. r²SCAN relaxed the cells to zero pressure, though a cube keeps a shear stress, mostly of 1 to 2 GPa, and aged them: it put a vacancy (neutral, and +2) or a proton at each O, or a hydride beside each metal atom, relaxed, undid that and relaxed again, and kept forms that were over 0.04 eV lower with no O–O or metal–metal bond. A wider search can still find lower ones. A sputtered or ALD film isn't made so, and its structure may differ.", "known_errors": "A random sample of defects was repeated, across some tens of amorphous oxides of In or Sn with various other cations. At the same structures, 55 r²SCAN barriers differed in VASP by 0.04 eV (root mean square; 5% of their mean). Against the RPA at the same structures, 227 barriers differed by 14% of their mean in r²SCAN, 8% in HSE06, 7% in DD-PBE0 and 18% in HISS (root mean squares). On average r²SCAN's were 7% lower, and HISS's 7% higher. The following tests are of the same methods in amorphous In–Ga–Zn oxides, and not in this film. At 34 sites r²SCAN's search was repeated with twice the effort and another seed. Of their 50 lowest barriers, 37 stayed within 0.05 eV. The rest moved by a median of 24%, and three several-fold, mostly as the defect began in another form. At the full cutoff and with opposite finite differences, 12 hops' r²SCAN prefactors moved by 0.08 of a decade (root mean square; 20%), but the harmonic approximation itself wasn't tested. Converged again in cells eight times as large, in r²SCAN at the lower cutoff, 61 barriers moved by 0.10 eV (root mean square; 12% of their mean), and most where the defect rearranges the film widely. Nine more had saddles whose filled level lay over r²SCAN's conduction edge or within 0.3 eV of it, and at least four of those ionised. Even with their electrons kept at the defect, the nine fell by 25% on average (17% in HSE06 at those structures), and two by over 75%.", "lab_check": "Nothing that this method gives for defects in this film has been checked against measurements. Against six measured amorphous oxides with Sn or Mg, HSE06's gaps were on average 31% too narrow, and HISS's and DD-PBE0's 12 and 15% off (root mean squares). What follows is of the same method in oxides of In, Ga and Zn alone. We found no measured barrier or rate that is known to be this defect's, so these values are unchecked. Models of films' anneals and transistors' drift that were built on like calculations have missed their tests against measurements.", "cell": {"atoms": "In20 Sn20 Zn20 O90", "side_Å": 12.36, "film's_density_g/cm³": 6.49}, "site": "cell 3, site 120 (InSnZn2), an O that was chosen at random, apart from its cell's others", "charges": [{"charge": "+1", "start": {"vacant_O_site_in_the_perfect_film": {"its_metals_(and_how_many_O_each_has)": "Zn at 2.01 Å (5 O), Zn at 2.02 Å (5 O), Sn at 2.10 Å (6 O), In at 2.16 Å (6 O)", "Bader_charge_e": -1.29, "electron's_potential_energy_over_the_mean_at_O_eV": 0.09}, "hydrogen_is": "H on metal", "hydrogen": [{"nearest_O_Å": 2.572, "its_metals": "Zn at 1.79 Å (3 O), In at 2.09 Å (5 O)", "Bader_charge_e": -0.5}]}, "search": "36 relaxations at neighbouring places, 11 NEBs and 14 saddles", "ionising": "It can give electrons to the conduction band, as it becomes a hydroxyl. In r²SCAN the lowest such way found has its top 1.17 eV over the start. That is only an upper bound, and has no rate, since the band lies well over its true edge at this k-point. That way is lower than any hop that was found at this charge, so in r²SCAN it would probably ionise first.", "hops": [{"hop": "from H on metal to a hydroxyl", "saddles_on_the_way": 1, "H_moves_Å": [3.3], "film's_change": {"furthest_move": "O by 0.59 Å", "move_over_0.5_Å": "1 O", "bonds_broken": "1 Zn–O", "bonds_made": "1 Zn–O"}, "saddle": {"its_unstable_mode_moves_most": "H", "hydrogen": [{"nearest_O_Å": 1.452, "its_metals": "Zn at 1.64 Å (3 O), Sn at 2.02 Å (5 O)", "Bader_charge_e": -0.1}], "atoms_within_3.5_Å_of_the_moving_H_xyz": "H 0.00 0.00 0.00; O 0.22 0.53 -1.33; Zn -0.72 -0.02 1.47; Sn 0.39 -1.64 -1.11; O 2.30 -0.92 -0.75; Zn -1.56 0.81 -2.03; In 2.18 1.29 -0.93; O -2.57 0.48 0.82; O -0.32 2.74 0.39; O -0.03 1.19 2.76; O -0.76 -2.95 0.09; O -1.11 -1.53 -2.42; O 2.18 2.21 1.10; Zn -2.22 2.38 0.99", "imaginary_wavenumber_cm⁻¹": 1086}, "end": {"hydrogen_is": "a hydroxyl", "hydrogen": [{"nearest_O_Å": 1.02, "next_O_Å": 1.47, "between_those_O_Å": 2.48, "nearest_O's_metals": "Zn at 1.99 Å (5 O), In at 2.20 Å (6 O), Sn at 2.46 Å (5 O)", "Bader_charge_e": 0.62}], "trapped_electrons": {"of_the_highest_filled_level": "Zn with 3 O has 17% (and gains 0.40 e), Sn with 5 O has 16% (and gains 0.68 e)", "closest_of_those_metals": "Zn–Sn at 2.70 Å, against 3.00 in the perfect film"}}, "end_over_the_start_eV": {"r²SCAN": -0.13, "HSE06": -0.24, "DD-PBE0": -0.22, "HISS": -0.13, "HSE06, relaxed": -0.24}, "barrier_eV": {"r²SCAN": 1.7, "HSE06": 1.82, "DD-PBE0": 1.84, "HISS": 2.03, "HSE06, relaxed": 1.8}, "barrier's_range_across_methods": {"eV": 0.33, "percent_of_their_mean": 18}, "zero-point_change_eV": -0.03, "rates": {"100 °C": {"prefactor_THz": 45.0, "log10_of_the_rate_per_second": {"r²SCAN": -9.3, "HSE06": -10.9, "DD-PBE0": -11.2, "HISS": -13.7, "HSE06, relaxed": -10.7}, "range_in_decades": 4.4, "H's_rate_over_D's": 2.2}, "250 °C": {"prefactor_THz": 27.0, "log10_of_the_rate_per_second": {"r²SCAN": -2.9, "HSE06": -4.1, "DD-PBE0": -4.3, "HISS": -6.1, "HSE06, relaxed": -3.9}, "range_in_decades": 3.2, "H's_rate_over_D's": 1.6}, "400 °C": {"prefactor_THz": 23.0, "log10_of_the_rate_per_second": {"r²SCAN": 0.6, "HSE06": -0.2, "DD-PBE0": -0.4, "HISS": -1.8, "HSE06, relaxed": -0.1}, "range_in_decades": 2.5, "H's_rate_over_D's": 1.5}}}]}], "note_on_the_runs": "A run of rough relaxations has up to four, with the time of all and the steps of the longest.", "run_times": ["rough r²SCAN relaxations of a search, in our DFT code, 9 runs (150 atoms): 355 to 2,202 s each on 4 vCPUs (AMD EPYC, Intel Xeon).", "rough r²SCAN bands, with their saddles and descents, in our DFT code, 11 runs (150 atoms): 278 to 2,641 s each on 4 vCPUs (AMD EPYC, Intel Xeon).", "r²SCAN saddle search and single point, in our DFT code, 2 runs (150 atoms): 235 to 407 s each on 8 vCPUs (AMD EPYC, Intel Xeon).", "single points in HSE06, DD-PBE0, HISS, with the search for lower states, in our DFT code (150 atoms): 1,554 s on 32 vCPUs (AMD EPYC).", "HSE06 saddle search and single point, in our DFT code (150 atoms): 509 s on 16 vCPUs (AMD EPYC).", "r²SCAN relaxation and single point, in our DFT code (150 atoms): 203 s on 8 vCPUs (AMD EPYC).", "single points in HSE06, DD-PBE0, HISS, with the search for lower states, in our DFT code (150 atoms): 559 s on 16 vCPUs (Intel Xeon).", "HSE06 relaxation and single point, in our DFT code (150 atoms): 798 s on 16 vCPUs (Intel Xeon).", "the whole cell's rough r²SCAN force constants, by finite differences, in our DFT code, 2 runs (150 atoms): 152 to 166 s each on one H100."]}